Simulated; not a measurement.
{"property": "how strain changes a point defect's energies", "host": "monoclinic HfO2", "formula": "HfO2", "defect": "F on a site of O paired with Sc on a site of Hf", "symbol": "F_O–Sc_Hf", "method": "Plane-wave PAW DFT, in a supercell of 144 sites with one k-point away from Γ, Gaussian smearing of 0.01 eV and no symmetry, at 0 K and without vibrations, dispersion or spin–orbit coupling. Each charge starts from its own lowest site, structure and spin, which a search of many sites, rebonded shapes and random moves had found in r²SCAN and HSE06, without strain and with an older build. HSE06 relaxed the atoms to 0.005 eV/Å without strain, and to 0.01 at each strain of the series. DD-r²SCAN, r²SCAN and HSEsol each moved the atoms again, without strain. Each method has its own lattice and elastic constants, and its cutoff's middle is 510 eV in HSE06, 570 eV in DD-r²SCAN, 570 eV in r²SCAN and 570 eV in HSEsol. DD-r²SCAN is a dielectric-dependent global hybrid on r²SCAN, whose 22.0% of exact exchange is the inverse of r²SCAN's optical permittivity. Each relaxed cell was searched for lower electronic states, with an open shell's net spin held. A strained one starts from the unstrained structure and magnetic order, so another form may come lower under strain. Dipoles come from the stress less the perfect supercell's, averaged over the defect's own symmetry. Charged formation energies have Kumagai and Oba's correction, with r²SCAN's static permittivity and its slope in the strain. Their dipoles take the band edge's own slope, in place of the program's estimated offset.", "known_error": "Against measurements, and as a share of their mean size, HSE06 missed the volumes of 12 dopants in Si, Ge, GaAs and diamond by 20% on average, the pressure shifts of 16 levels in Si, Ge, GaAs and InP by 19%, and the traceless dipoles of 6 defects in Si and diamond by 26%, with every clear sign right. Most of those levels' shifts are largely the band's own. No other host was checked, and so no oxide or nitride.", "definitions": "Strain and stress are positive in tension. The conventional cell's a lies along x and its b in the plane of x and y, and tensors are listed as xx, yy, zz, yz, xz and xy. The elastic dipole is minus the formation energy's slope in the strain, with the atoms' chemical potentials fixed. The relaxation volume is that energy's slope in the pressure, where 1 Å³ is 6.24 meV/GPa. It's the crystal's change of volume at a fixed number of sites. An atom's listed neighbours are only its nearest, and may leave out bonds that are over about a tenth longer. A charged defect's values depend on where its electrons go, and have the Fermi level tied to the valence band's top unless they name the conduction band. Where a strain splits either edge, dipoles and slopes take its mean, while the series takes the highest valence state and the lowest conduction one. Under biaxial strain the crystal is a film on the named plane with a free face, and under uniaxial stress a bar along the named direction with free sides, both by linear elasticity. The values hold only for the printed form and its copies under the host's symmetry. Any form on an unlike site or along an unlike bond wasn't strained, though it can lie close in energy and have slopes of the other sign.", "notes": ["All the methods share a supercell and k-point that needn't have the host's symmetry. Where an unpaired electron has nearly equal orbitals to choose from, that can pick one or turn the dipole.", "r²SCAN has no value for the charge +1, since a carrier spread over the supercell."], "host_crystal": {"space_group": "P2_1/c", "a_b_c_Å": {"HSE06": [5.127, 5.174, 5.302], "DD-r²SCAN": [5.102, 5.164, 5.274], "r²SCAN": [5.113, 5.182, 5.295], "HSEsol": [5.083, 5.153, 5.247]}, "β_in_HSE06_degrees": 99.6, "volume_per_atom_Å3": {"HSE06": 11.56, "DD-r²SCAN": 11.42, "r²SCAN": 11.53, "HSEsol": 11.3}, "bulk_modulus_GPa": {"HSE06": 209, "DD-r²SCAN": 202, "r²SCAN": 195, "HSEsol": 197}, "elastic_constants_in_HSE06_GPa": {"C11": 358, "C12": 180, "C13": 107, "C15": 45, "C22": 421, "C23": 174, "C25": -9, "C33": 305, "C35": 2, "C44": 97, "C46": -11, "C55": 101, "C66": 141}, "band_gap_eV": {"HSE06": 5.72, "DD-r²SCAN": 6.59, "r²SCAN": 4.59, "HSEsol": 5.64}, "gap_under_pressure_meV_per_GPa": {"HSE06": 0.4, "DD-r²SCAN": 7.8, "r²SCAN": 5.4, "HSEsol": 11.3}, "dipole_to_add_per_unit_charge_for_the_conduction_band_in_HSE06_eV": [0.9, 1.7, -2.1, 0.0, -2.7, 0.0]}, "states": [{"charge": 1, "net_spin_μB": 1, "structure_in_HSE06": {"point_group_within_0.04_Å": "1", "in_words": "One Sc has 6 O at 2.08 to 2.21 Å and 1 F at 2.19 Å, and lies 0.20 Å from a site of Hf, which in the perfect crystal has 7 neighbours at a mean 2.15 Å. One F has 2 Hf at 2.15 to 2.27 Å, 1 Sc at 2.19 Å and 2 O at 2.53 to 2.56 Å, and lies on a site of O, which in the perfect crystal has 3 neighbours at a mean 2.08 Å. The largest moments, in μB, are 0.76 on O.", "nearest_atoms_Å": ["Sc -0.72 -0.73 0.38", "F 0.73 0.71 -0.40", "O -2.16 0.44 1.32", "O -1.65 -2.25 1.53", "O -1.23 -2.17 -1.10", "Hf 2.47 1.95 -0.11", "O 1.10 -1.85 0.61", "O 0.23 0.01 2.15", "O -1.60 0.38 -1.32", "Hf -0.12 1.49 -2.36", "O 1.61 2.54 -1.95"]}, "Bader_charges_and_volumes_in_HSE06": "Sc +2.19 e and 8.1 Å³; F -0.82 e and 11.9 Å³; the perfect host's Hf +2.77 e and 9.8 Å³; the perfect host's O -1.39 e and 12.5 Å³", "elastic_dipole_eV": {"HSE06": [0.7, 1.1, 1.2, -0.3, 0.7, -0.1], "DD-r²SCAN": [-0.3, 1.4, 0.3, -0.1, 0.7, -0.6], "HSEsol": [-0.5, 0.9, -0.4, -0.4, 0.7, -0.2]}, "relaxation_volume_Å3": {"HSE06": 0.6, "DD-r²SCAN": 0.0, "HSEsol": -0.5}, "relaxation_volume_with_the_Fermi_level_at_the_conduction_band_Å3": {"HSE06": 0.7, "DD-r²SCAN": 1.2, "HSEsol": 1.4}, "slopes_of_the_formation_energy": {"meV_per_%_of_biaxial_strain": {"(0 0 1)": {"HSE06": -5, "DD-r²SCAN": -6, "HSEsol": -6}}, "meV_per_%_of_strain_under_uniaxial_stress": {"[1 0 0]": {"HSE06": 2, "DD-r²SCAN": 12, "HSEsol": 12}}}}, {"charge": 0, "net_spin_μB": 0, "structure_in_HSE06": {"point_group_within_0.1_Å": "1", "in_words": "One Sc has 6 O at 2.04 to 2.32 Å and 1 F at 2.19 Å, and lies 0.15 Å from a site of Hf, which in the perfect crystal has 7 neighbours at a mean 2.15 Å. One F has 2 Hf at 2.14 to 2.25 Å, 1 Sc at 2.19 Å and 2 O at 2.52 to 2.53 Å, and lies on a site of O, which in the perfect crystal has 3 neighbours at a mean 2.08 Å.", "nearest_atoms_Å": ["Sc -0.64 -0.81 0.38", "F 0.65 0.79 -0.40", "O 1.15 -1.78 0.59", "Hf 2.42 1.95 -0.12", "O -1.27 -2.20 -1.12", "O -1.70 -2.26 1.52", "O 0.18 0.00 2.17", "O -2.19 0.42 1.30", "Hf -0.18 1.49 -2.37", "O -1.65 0.37 -1.34", "O 1.57 2.54 -1.98"]}, "Bader_charges_and_volumes_in_HSE06": "Sc +2.19 e and 8.2 Å³; F -0.82 e and 11.7 Å³", "elastic_dipole_eV": {"HSE06": [0.6, -0.9, 0.0, -0.8, 0.2, 2.0], "DD-r²SCAN": [0.7, -1.1, 0.2, -0.7, 0.1, 2.0], "r²SCAN": [0.7, -0.9, 0.2, -0.6, 0.1, 2.0], "HSEsol": [0.6, -1.2, 0.3, -0.7, 0.1, 2.1]}, "relaxation_volume_Å3": {"HSE06": 0.1, "DD-r²SCAN": 0.2, "r²SCAN": 0.2, "HSEsol": 0.3}, "slopes_of_the_formation_energy": {"meV_per_%_of_biaxial_strain": {"(0 0 1)": {"HSE06": 3, "DD-r²SCAN": 6, "r²SCAN": 4, "HSEsol": 8}}, "meV_per_%_of_strain_under_uniaxial_stress": {"[1 0 0]": {"HSE06": -9, "DD-r²SCAN": -10, "r²SCAN": -10, "HSEsol": -10}}}}, {"charge": -1, "net_spin_μB": 1, "structure_in_HSE06": {"point_group_within_0.04_Å": "1", "in_words": "One Sc has 6 O at 2.04 to 2.31 Å and 1 F at 2.19 Å, and lies on a site of Hf, which in the perfect crystal has 7 neighbours at a mean 2.15 Å. One F has 1 Sc at 2.19 Å, 2 Hf at 2.20 to 2.23 Å and 2 O at 2.52 to 2.53 Å, and lies on a site of O, which in the perfect crystal has 3 neighbours at a mean 2.08 Å. The largest moments, in μB, are 0.31 on Hf.", "nearest_atoms_Å": ["Sc -0.63 -0.81 0.37", "F 0.64 0.80 -0.39", "O 1.15 -1.79 0.58", "O 0.18 -0.02 2.18", "O -1.27 -2.21 -1.12", "O -1.70 -2.29 1.51", "Hf 2.45 2.01 -0.15", "O -2.19 0.39 1.30", "Hf -0.17 1.47 -2.36", "O -1.65 0.35 -1.34", "O 1.58 2.51 -1.99"]}, "Bader_charges_and_volumes_in_HSE06": "Sc +2.19 e and 8.3 Å³; F -0.82 e and 11.8 Å³", "elastic_dipole_eV": {"HSE06": [5.5, -0.9, 0.9, 0.3, -2.8, 0.1], "DD-r²SCAN": [6.5, -1.3, 3.1, 0.5, -3.4, -0.1], "r²SCAN": [5.4, -0.9, 1.8, 0.2, -2.9, 0.5], "HSEsol": [6.3, -1.3, 3.2, 0.4, -3.4, 0.3]}, "relaxation_volume_Å3": {"HSE06": 2.3, "DD-r²SCAN": 4.1, "r²SCAN": 3.2, "HSEsol": 4.3}, "relaxation_volume_with_the_Fermi_level_at_the_conduction_band_Å3": {"HSE06": 2.3, "DD-r²SCAN": 2.8, "r²SCAN": 2.3, "HSEsol": 2.5}, "slopes_of_the_formation_energy": {"meV_per_%_of_biaxial_strain": {"(0 0 1)": {"HSE06": -47, "DD-r²SCAN": -32, "r²SCAN": -37, "HSEsol": -29}}, "meV_per_%_of_strain_under_uniaxial_stress": {"[1 0 0]": {"HSE06": -70, "DD-r²SCAN": -85, "r²SCAN": -71, "HSEsol": -84}}}}], "levels": [{"transition": "(+1/0)", "above_the_valence_band_eV": {"HSE06": 0.24, "DD-r²SCAN": 0.72, "HSEsol": 0.18}, "growth_of_its_distance_from_the_valence_band_meV_per_GPa": {"HSE06": -4, "DD-r²SCAN": 2, "HSEsol": 5}, "growth_of_its_distance_from_the_conduction_band_meV_per_GPa": {"HSE06": 4, "DD-r²SCAN": 6, "HSEsol": 7}}, {"transition": "(0/-1)", "notes": ["In r²SCAN and HSEsol it lies outside the gap."], "above_the_valence_band_eV": {"HSE06": 5.67, "DD-r²SCAN": 6.23, "r²SCAN": 4.81, "HSEsol": 5.68}, "growth_of_its_distance_from_the_valence_band_meV_per_GPa": {"HSE06": 14, "DD-r²SCAN": 24, "r²SCAN": 18, "HSEsol": 25}, "growth_of_its_distance_from_the_conduction_band_meV_per_GPa": {"HSE06": -14, "DD-r²SCAN": -16, "r²SCAN": -13, "HSEsol": -14}}], "agreement_of_the_methods": "Each of the defect's volumes and slopes has 3 to 4 methods. Of the 12 that aren't close to zero, they differ on the sign of 1 (the shift of (+1/0) from the valence band), and their range is a median 42% of the largest size. They differ on the order of the charges' volumes.", "series_in_HSE06": {"hydrostatic_pressure": {"volume_change_%": [-1.5, 0.0, 1.5], "pressure_GPa": [3.05, 0.0, -3.16], "band_gap_eV": [5.732, 5.718, 5.723], "charge_+1": {"change_in_formation_energy_meV": [3, 0, -20], "the_same_at_the_conduction_band_meV": [17, 0, -15], "mean_distance_from_Sc_to_its_6_nearest_O_Å": [2.129, 2.14, 2.151], "mean_distance_from_F_to_its_2_nearest_Hf_Å": [2.204, 2.214, 2.222]}, "charge_0": {"change_in_formation_energy_meV": [3, 0, -2], "mean_distance_from_Sc_to_its_5_nearest_O_Å": [2.118, 2.125, 2.133], "mean_distance_from_F_to_its_2_nearest_Hf_Å": [2.187, 2.194, 2.203]}, "charge_-1": {"change_in_formation_energy_meV": [58, 0, -36], "mean_distance_from_Sc_to_its_5_nearest_O_Å": [2.12, 2.128, 2.136], "mean_distance_from_F_to_its_1_nearest_Sc_Å": [2.172, 2.186, 2.202]}, "(+1/0)_above_the_valence_band_eV": [0.238, 0.238, 0.256], "(0/-1)_above_the_valence_band_eV": [5.724, 5.669, 5.634]}, "biaxial_strain_on_(0 0 1)": {"strain_%": [-2.0, -1.0, 0.0, 1.0, 2.0], "stress_GPa": [-8.91, -4.41, 0.0, 4.24, 8.28], "volume_change_per_unit_strain": 1.08, "band_gap_eV": [5.882, 5.782, 5.718, 5.67, 5.63], "rise_of_the_valence_top_beyond_its_mean_slope_meV": [-37, -8, 0, -7, -28], "charge_+1": {"change_in_formation_energy_meV": [-40, -7, 0, -16, -51], "the_same_at_the_conduction_band_meV": [123, 57, 0, -64, -140], "mean_distance_from_Sc_to_its_6_nearest_O_Å": [2.128, 2.134, 2.14, 2.145, 2.151], "mean_distance_from_F_to_its_2_nearest_Hf_Å": [2.215, 2.215, 2.214, 2.212, 2.209]}, "charge_0": {"change_in_formation_energy_meV": [-20, -7, 0, 0, -8], "mean_distance_from_Sc_to_its_5_nearest_O_Å": [2.105, 2.115, 2.125, 2.135, 2.143], "mean_distance_from_F_to_its_2_nearest_Hf_Å": [2.193, 2.194, 2.194, 2.195, 2.193]}, "charge_-1": {"change_in_formation_energy_meV": [97, 46, 0, -48, -101], "mean_distance_from_Sc_to_its_5_nearest_O_Å": [2.109, 2.119, 2.128, 2.137, 2.146], "mean_distance_from_F_to_its_1_nearest_Sc_Å": [2.127, 2.155, 2.186, 2.219, 2.256]}, "(+1/0)_above_the_valence_band_eV": [0.259, 0.238, 0.238, 0.254, 0.281], "(0/-1)_above_the_valence_band_eV": [5.785, 5.721, 5.669, 5.62, 5.576]}, "uniaxial_stress_along_[1 0 0]": {"strain_%": [-1.0, 0.0, 1.0], "stress_GPa": [-2.48, 0.0, 2.59], "volume_change_per_unit_strain": 0.49, "band_gap_eV": [5.737, 5.718, 5.7], "charge_+1": {"change_in_formation_energy_meV": [-7, 0, -4], "the_same_at_the_conduction_band_meV": [12, 0, -22], "mean_distance_from_Sc_to_its_6_nearest_O_Å": [2.138, 2.14, 2.142], "mean_distance_from_F_to_its_2_nearest_Hf_Å": [2.212, 2.214, 2.215]}, "charge_0": {"change_in_formation_energy_meV": [8, 0, -10], "mean_distance_from_Sc_to_its_5_nearest_O_Å": [2.123, 2.125, 2.128], "mean_distance_from_F_to_its_2_nearest_Hf_Å": [2.195, 2.194, 2.194]}, "charge_-1": {"change_in_formation_energy_meV": [72, 0, -70], "mean_distance_from_Sc_to_its_5_nearest_O_Å": [2.126, 2.128, 2.13], "mean_distance_from_F_to_its_1_nearest_Sc_Å": [2.179, 2.186, 2.193]}, "(+1/0)_above_the_valence_band_eV": [0.253, 0.238, 0.232], "(0/-1)_above_the_valence_band_eV": [5.732, 5.669, 5.609]}}, "run_times": ["HSE06 relaxation and search for lower states of the perfect supercell, in the DFT code (144 atoms): 42 s on one H200.", "HSE06 relaxation and search for lower states, in the DFT code, 3 runs (144 atoms): 42 to 53 s each on one H100.", "HSE06 relaxations and searches for lower states under strain of the perfect supercell, in the DFT code, 2 runs (144 atoms): 76 to 92 s each on one H200.", "HSE06 relaxations and searches for lower states under strain of the perfect supercell, in the DFT code (144 atoms): 138 s on one H100.", "HSE06 relaxations and searches for lower states under strain, in the DFT code, 3 runs (144 atoms): 280 to 372 s each on one H100.", "DD-r²SCAN relaxation and search for lower states of the perfect supercell, in the DFT code (144 atoms): 56 s on one H200.", "DD-r²SCAN relaxation and search for lower states, in the DFT code, 3 runs (144 atoms): 57 to 89 s each on one H100.", "r²SCAN relaxation and search for lower states of the perfect supercell, in the DFT code (144 atoms): 178 s on 16 vCPUs (AMD EPYC).", "r²SCAN relaxation and search for lower states, in the DFT code, 3 runs (144 atoms): 241 to 568 s each on 16 vCPUs (AMD EPYC 9755, Intel Xeon 6975P-C).", "HSEsol relaxation and search for lower states of the perfect supercell, in the DFT code (144 atoms): 58 s on one H100.", "HSEsol relaxation and search for lower states, in the DFT code, 3 runs (144 atoms): 58 to 67 s each on one H100."]}